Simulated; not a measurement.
{"formula": "Ra2ZnN2", "space_group": "I4/mmm", "property": "effective masses", "method": {"name": "r²SCAN without spin–orbit coupling or phonons, as the bare bands' conductivity masses, averaged over each edge's carriers at 300 K", "program": "The DFT code and BoltzTraP2 26.3.1", "known_error": "In our tests against HSE06 with spin–orbit coupling, r²SCAN's mean masses were 8% off for the electrons of 12 semiconductors and 13% off for the holes of nine, which were mostly too light."}, "notes": ["A carrier's mass is the harmonic mean over directions.", "The distance to the next band is the least at one k-point, among the states within 0.1 eV of the edge.", "Spin–orbit coupling on its heavy atoms can change the masses markedly.", "Coordinates of k are in the reciprocal axes of the conventional cell.", "The remaining notes are on the crystal's structure and ground state.", "Nearly all the compounds of Ra from which the hull is built are copies of like elements' compounds, so a missing competing phase is likelier than usual."], "structure": {"cell": {"a": 4.31, "c": 13.146}, "sites": [["Ra", "4e", 0, 0, 0.3457], ["Zn", "2a", 0, 0, 0], ["N", "4e", 0, 0, 0.1385]], "relaxed_in": "r²SCAN", "starting_structure": "a guess, made by putting other elements into another crystal's structure, with its cell estimated from like compounds, by learned potentials and a fit to DFT's volumes"}, "values": {"electron_mass_mₑ": 0.55, "electron_masses_by_direction_mₑ": {"in the ab plane": 0.84, "along c": 0.32}, "electron_density_of_states_mass_mₑ": 0.72, "effective_density_of_conduction_states_at_300_K_per_cm3": 1.5e+19, "conduction_bottom_at": "Γ", "distance_to_the_next_conduction_band_eV": 0.72, "hole_mass_mₑ": 0.83, "hole_masses_by_direction_mₑ": {"in the ab plane": 0.66, "along c": 1.8}, "hole_density_of_states_mass_mₑ": 2.1, "effective_density_of_valence_states_at_300_K_per_cm3": 7.5e+19, "valence_top_at": "zone-boundary point k = (0.5, 0.5, 0)", "distance_to_the_next_valence_band_eV": 0.06}, "ground_state": {"method": "r²SCAN", "program": "dft", "energy_above_hull_meV_per_atom": 0, "magnetic_order": "none"}, "notes_on_the_results": {"notes": ["The remaining notes are on the crystal's structure and ground state.", "At its size, the gap in r²SCAN is typically 20 to 40% too narrow, by our tests, and can be under half the real one."]}, "run_times": {"this_property": ["r²SCAN single point with band energies, 6 runs (5 atoms, 200 k-points): from 17 s (bands at 48 k-points) to 46 s (bands at 320 k-points) on 4 vCPUs (Intel Xeon), summing to 3.1 min.", "BoltzTraP2, band interpolation and Boltzmann transport (5 atoms, 3 bands, 710 irreducible k-points): 30 s on 4 vCPUs (AMD EPYC).", "Together these used 14 vCPU-minutes."]}}